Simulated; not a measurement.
{"series": "Wet etching by OH⁻ with N(CH₃)₄⁺, with 3 further water molecules: Si–OSiH₃, with OH or OSiH₃ on the centre", "what_changes": "the number of OSiH₃ groups on the centre", "about": "These values are gathered from the members' own records, and the series may have further members that aren't given here. A pair of members is compared in the methods that have both. The methods disagree on it if two put it in opposite orders, each by more than any stated margin, and it's otherwise too close to tell if one is within that margin. Signs are counted likewise. A percentage is null where the mean size is within the margin. Agreement between methods doesn't show that they're right.", "quantities": [{"quantity": "the free-energy barrier at 25 °C, in kJ/mol, as the largest rise from the separate reactants, their complex or an intermediate", "methods_and_checks": ["Each cluster is a free molecule, whose name gives the bond that breaks after a dash, or as atoms 1 and 2 of its SMILES, and one step's rate isn't a film's etch rate. The functionals' values are def2-TZVPD single points by PySCF 2.15.1, in SMD water unless another continuum is named, on B3LYP-D4's structures, which a learned potential proposed, and with B3LYP-D4's vibrations. Any CCSD(T) is Psi4 1.11's DLPNO, with MP2's correction to the basis limit and ωB97M-V's solvation. The separate reactants are the cluster alone, and the etchant with its waters, each at 1 mol/L but for water, which is pure. Every method's barrier is along the path whose top is the lowest found by ωB97M-V, though it may start from a minimum beside that path, and every method's highest free energy is on that same path, which needn't be the lowest by the other methods. These calculations missed their check against measurements. ωB97M-V's barriers are 13 kJ/mol (17%) off on average for molecules in water, and order 49 of 53 clearly different pairs rightly, but its differences are about as far off as the measured ones are large. Against films' etch rates it's 27 kJ/mol (30%) off for Si, Ge and their compounds, and 44 (54%) too low for metals' oxides. It orders only 24 of 35 clear pairs of films rightly, and wrongly makes nitride faster than silica in dilute HF, and Ge slower than Si in H₂O₂.", "Water's own path also runs in such a bath, so a barrier above water's doesn't mean that this etchant slows the step.", "The etchant's parts start together, and the cost of bringing them together from a dilute bath is left out."], "members": [{"member": "Si(OH)₃–OSiH₃", "note": "Associative. Its zero leaves out the coming together of C₄H₁₂N⁺ and OH⁻ from a dilute bath, whose free energy is +6 kJ/mol by ωB97M-V at 1 mol/L, from three waters round each.", "ωB97M-V": 52.5, "PBE0-D3(BJ)": 59.3, "r²SCAN-D4": 53.4, "LC-ωPBE-D3(BJ)": 57.4, "ωB97M-V in C-PCM": 50.9}, {"member": "Si(OSiH₃)(OH)₂–OSiH₃", "note": "Associative. Its zero leaves out the coming together of C₄H₁₂N⁺ and OH⁻ from a dilute bath, whose free energy is +6 kJ/mol by ωB97M-V at 1 mol/L, from three waters round each.", "ωB97M-V": 57.5, "PBE0-D3(BJ)": 63.3, "r²SCAN-D4": 57.8, "LC-ωPBE-D3(BJ)": 62.4, "ωB97M-V in C-PCM": 56.6}, {"member": "Si(OSiH₃)₂(OH)–OSiH₃", "note": "Associative. Its zero leaves out the coming together of C₄H₁₂N⁺ and OH⁻ from a dilute bath, whose free energy is +6 kJ/mol by ωB97M-V at 1 mol/L, from three waters round each.", "ωB97M-V": 64.0, "PBE0-D3(BJ)": 69.0, "r²SCAN-D4": 65.5, "LC-ωPBE-D3(BJ)": 66.2, "ωB97M-V in C-PCM": 67.3}, {"member": "Si(OSiH₃)₃–OSiH₃", "note": "Associative. Its zero leaves out the coming together of C₄H₁₂N⁺ and OH⁻ from a dilute bath, whose free energy is +6 kJ/mol by ωB97M-V at 1 mol/L, from three waters round each.", "ωB97M-V": 49.3, "PBE0-D3(BJ)": 56.1, "r²SCAN-D4": 51.2, "LC-ωPBE-D3(BJ)": 53.2, "ωB97M-V in C-PCM": 48.3}], "agreement": {"margin": 4.0, "all methods": {"on_each_member's_sign": {"agree": 4, "disagree": 0}, "on_each_pair's_order": {"agree": 3, "disagree": 0, "too_close_to_tell": 3}}, "PBE0-D3(BJ) against ωB97M-V": {"on_each_member's_sign": {"agree": 4, "disagree": 0}, "on_each_pair's_order": {"agree": 4, "disagree": 0, "too_close_to_tell": 2}, "mean_difference": 6.1, "mean_absolute_difference_as_percent_of_the_mean_size": 10.9, "mean_absolute_difference_in_changes_between_members_as_percent_of_their_mean_size": 13.0}, "r²SCAN-D4 against ωB97M-V": {"on_each_member's_sign": {"agree": 4, "disagree": 0}, "on_each_pair's_order": {"agree": 5, "disagree": 0, "too_close_to_tell": 1}, "mean_difference": 1.15, "mean_absolute_difference_as_percent_of_the_mean_size": 2.1, "mean_absolute_difference_in_changes_between_members_as_percent_of_their_mean_size": 11.0}, "LC-ωPBE-D3(BJ) against ωB97M-V": {"on_each_member's_sign": {"agree": 4, "disagree": 0}, "on_each_pair's_order": {"agree": 4, "disagree": 0, "too_close_to_tell": 2}, "mean_difference": 3.98, "mean_absolute_difference_as_percent_of_the_mean_size": 7.1, "mean_absolute_difference_in_changes_between_members_as_percent_of_their_mean_size": 18.5}, "ωB97M-V in C-PCM against ωB97M-V": {"on_each_member's_sign": {"agree": 4, "disagree": 0}, "on_each_pair's_order": {"agree": 5, "disagree": 0, "too_close_to_tell": 1}, "mean_difference": -0.05, "mean_absolute_difference_as_percent_of_the_mean_size": 3.0, "mean_absolute_difference_in_changes_between_members_as_percent_of_their_mean_size": 30.1}}}, {"quantity": "the path's highest free energy above the separate reactants at 25 °C, in kJ/mol", "methods_and_checks": ["Each cluster is a free molecule, whose name gives the bond that breaks after a dash, or as atoms 1 and 2 of its SMILES, and one step's rate isn't a film's etch rate. The functionals' values are def2-TZVPD single points by PySCF 2.15.1, in SMD water unless another continuum is named, on B3LYP-D4's structures, which a learned potential proposed, and with B3LYP-D4's vibrations. Any CCSD(T) is Psi4 1.11's DLPNO, with MP2's correction to the basis limit and ωB97M-V's solvation. The separate reactants are the cluster alone, and the etchant with its waters, each at 1 mol/L but for water, which is pure. Every method's barrier is along the path whose top is the lowest found by ωB97M-V, though it may start from a minimum beside that path, and every method's highest free energy is on that same path, which needn't be the lowest by the other methods. These calculations missed their check against measurements. ωB97M-V's barriers are 13 kJ/mol (17%) off on average for molecules in water, and order 49 of 53 clearly different pairs rightly, but its differences are about as far off as the measured ones are large. Against films' etch rates it's 27 kJ/mol (30%) off for Si, Ge and their compounds, and 44 (54%) too low for metals' oxides. It orders only 24 of 35 clear pairs of films rightly, and wrongly makes nitride faster than silica in dilute HF, and Ge slower than Si in H₂O₂.", "Water's own path also runs in such a bath, so a barrier above water's doesn't mean that this etchant slows the step.", "The etchant's parts start together, and the cost of bringing them together from a dilute bath is left out."], "members": [{"member": "Si(OH)₃–OSiH₃", "ωB97M-V": 29.8, "PBE0-D3(BJ)": 34.1, "r²SCAN-D4": 26.6, "LC-ωPBE-D3(BJ)": 37.7, "ωB97M-V in C-PCM": 21.4}, {"member": "Si(OSiH₃)(OH)₂–OSiH₃", "ωB97M-V": 30.3, "PBE0-D3(BJ)": 35.6, "r²SCAN-D4": 28.0, "LC-ωPBE-D3(BJ)": 37.5, "ωB97M-V in C-PCM": 22.8}, {"member": "Si(OSiH₃)₂(OH)–OSiH₃", "ωB97M-V": 37.3, "PBE0-D3(BJ)": 43.0, "r²SCAN-D4": 38.1, "LC-ωPBE-D3(BJ)": 41.7, "ωB97M-V in C-PCM": 35.7}, {"member": "Si(OSiH₃)₃–OSiH₃", "ωB97M-V": 49.3, "PBE0-D3(BJ)": 56.1, "r²SCAN-D4": 51.2, "LC-ωPBE-D3(BJ)": 53.2, "ωB97M-V in C-PCM": 48.3}], "agreement": {"margin": 4.0, "all methods": {"on_each_member's_sign": {"agree": 4, "disagree": 0}, "on_each_pair's_order": {"agree": 4, "disagree": 0, "too_close_to_tell": 2}}, "PBE0-D3(BJ) against ωB97M-V": {"on_each_member's_sign": {"agree": 4, "disagree": 0}, "on_each_pair's_order": {"agree": 5, "disagree": 0, "too_close_to_tell": 1}, "mean_difference": 5.53, "mean_absolute_difference_as_percent_of_the_mean_size": 15.1, "mean_absolute_difference_in_changes_between_members_as_percent_of_their_mean_size": 12.1}, "r²SCAN-D4 against ωB97M-V": {"on_each_member's_sign": {"agree": 4, "disagree": 0}, "on_each_pair's_order": {"agree": 5, "disagree": 0, "too_close_to_tell": 1}, "mean_difference": -0.7, "mean_absolute_difference_as_percent_of_the_mean_size": 5.6, "mean_absolute_difference_in_changes_between_members_as_percent_of_their_mean_size": 28.1}, "LC-ωPBE-D3(BJ) against ωB97M-V": {"on_each_member's_sign": {"agree": 4, "disagree": 0}, "on_each_pair's_order": {"agree": 4, "disagree": 0, "too_close_to_tell": 2}, "mean_difference": 5.85, "mean_absolute_difference_as_percent_of_the_mean_size": 16.0, "mean_absolute_difference_in_changes_between_members_as_percent_of_their_mean_size": 22.6}, "ωB97M-V in C-PCM against ωB97M-V": {"on_each_member's_sign": {"agree": 4, "disagree": 0}, "on_each_pair's_order": {"agree": 5, "disagree": 0, "too_close_to_tell": 1}, "mean_difference": -4.62, "mean_absolute_difference_as_percent_of_the_mean_size": 12.6, "mean_absolute_difference_in_changes_between_members_as_percent_of_their_mean_size": 42.9}}}]}